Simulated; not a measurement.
{"formula": "Sn(PF6)F", "space_group": "P1", "property": "dielectric response", "method": {"name": "r²SCAN perturbation theory for the field, and r²SCAN+rVV10 finite displacements for the vibrations, at 0 K", "program": "dft", "known_error": "In our tests against measurements, in r²SCAN, electronic permittivities of main-group and closed-shell compounds were typically 4% too high (65 crystals), and static ones under 20 were 4% off (85, mostly measured at room temperature)."}, "notes": ["The indices and the reflectance, at normal incidence, hold well below the gap and above the vibrations, and the polarisability is by Clausius and Mossotti's relation. A single permittivity is a mean over directions, and the single index and the reflectance follow from the mean electronic permittivity. The principal indices are listed lowest first, and the birefringence is their spread.", "Tensors have x along a and y in the plane of a and b, and a Born tensor is that of the atom at its site's listed position, with a row for each direction of the field. An element's sites are numbered in the structure's order.", "The listed frequencies are harmonic, at Γ and transverse, with each degenerate set given once. Stability away from Γ wasn't calculated.", "The static permittivity is for a cell that keeps its shape, so it leaves out any part from a piezoelectric strain.", "The values leave out spin–orbit coupling.", "The remaining notes are on the crystal's structure and ground state.", "The gap of a halide in r²SCAN+rVV10 is typically 25 to 35% too narrow, by our tests."], "structure": {"cell": {"a": 4.697, "b": 6.998, "c": 7.218, "alpha": 105.32, "beta": 103.42, "gamma": 90.5}, "sites": [["Sn", "1a", 0, 0, 0], ["Sn", "1a", 0.3491, 0.6933, 0.597], ["P", "1a", 0.5954, 0.5394, 0.0864], ["P", "1a", 0.887, 0.158, 0.5167], ["F", "1a", 0.0279, 0.9495, 0.4279], ["F", "1a", 0.0847, 0.1621, 0.7375], ["F", "1a", 0.1533, 0.2774, 0.4795], ["F", "1a", 0.3365, 0.4197, 0.1269], ["F", "1a", 0.3923, 0.5331, 0.8649], ["F", "1a", 0.4656, 0.7466, 0.1751], ["F", "1a", 0.5396, 0.9243, 0.868], ["F", "1a", 0.627, 0.0338, 0.5547], ["F", "1a", 0.6955, 0.1438, 0.2962], ["F", "1a", 0.7233, 0.3342, 0.9894], ["F", "1a", 0.7583, 0.3624, 0.6064], ["F", "1a", 0.8007, 0.5497, 0.301], ["F", "1a", 0.8573, 0.6612, 0.0399], ["F", "1a", 0.986, 0.7701, 0.7274]], "relaxed_in": "r²SCAN+rVV10", "starting_structure": "a guess, made by putting other elements into another crystal's structure, and relaxing or resizing it with learned potentials"}, "values": {"static_permittivity": 14.3, "electronic_permittivity": 2.51, "ionic_permittivity": 11.8, "refractive_index": 1.58, "principal_refractive_indices": [1.575, 1.583, 1.592], "birefringence": 0.017, "reflectance_below_the_gap": 0.051, "electronic_polarisability_Å3_per_formula_unit": 8.85, "static_permittivity_tensor": [[13.9, -0.4, -0.3], [-0.4, 16.5, -2.9], [-0.3, -2.9, 12.5]], "electronic_permittivity_tensor": [[2.52, 0, -0.02], [0, 2.49, -0.02], [-0.02, -0.02, 2.5]], "born_charges_e": [{"site": "Sn1", "mean": 3.12, "tensor": [[3.25, 0, -0.2], [0.12, 2.97, 0.15], [-0.07, 0.15, 3.15]]}, {"site": "Sn2", "mean": 3.11, "tensor": [[3.28, 0.07, 0.09], [-0.11, 2.89, 0.08], [-0.16, 0.09, 3.16]]}, {"site": "P1", "mean": 4.42, "tensor": [[4.2, -0.15, -0.11], [0.09, 4.51, -0.18], [0.07, -0.18, 4.56]]}, {"site": "P2", "mean": 4.35, "tensor": [[4.03, -0.06, -0.4], [0.1, 4.5, -0.13], [0.16, -0.19, 4.52]]}, {"site": "F1", "mean": -1.06, "tensor": [[-0.88, 0.45, 0.14], [0.43, -1.38, -0.01], [0.04, 0.06, -0.92]]}, {"site": "F2", "mean": -1.05, "tensor": [[-0.65, -0.01, 0], [0.02, -0.95, 0.61], [-0.12, 0.43, -1.55]]}, {"site": "F3", "mean": -1.02, "tensor": [[-1.05, -0.41, 0.1], [-0.51, -1.24, 0], [0.04, -0.03, -0.76]]}, {"site": "F4", "mean": -0.97, "tensor": [[-1.09, -0.37, 0.09], [-0.39, -1.03, 0.03], [0.08, 0.02, -0.78]]}, {"site": "F5", "mean": -1.09, "tensor": [[-0.65, 0.09, -0.22], [0.1, -0.98, 0.7], [-0.21, 0.47, -1.65]]}, {"site": "F6", "mean": -0.95, "tensor": [[-0.89, 0.36, 0.14], [0.26, -1.1, -0.05], [0.11, -0.07, -0.86]]}, {"site": "F7", "mean": -1.36, "tensor": [[-1.9, -0.36, -0.74], [-0.23, -0.71, -0.54], [-0.51, -0.53, -1.47]]}, {"site": "F8", "mean": -0.97, "tensor": [[-1.13, -0.47, 0.13], [-0.49, -1.1, 0.12], [0.12, 0.18, -0.69]]}, {"site": "F9", "mean": -1.04, "tensor": [[-0.86, 0.08, 0.04], [0.05, -0.67, 0.06], [-0.09, 0.13, -1.6]]}, {"site": "F10", "mean": -1.07, "tensor": [[-0.87, 0.47, 0.16], [0.56, -1.62, -0.31], [0.14, -0.22, -0.73]]}, {"site": "F11", "mean": -0.96, "tensor": [[-0.85, 0.36, 0.18], [0.38, -1.32, -0.24], [0.11, -0.19, -0.73]]}, {"site": "F12", "mean": -1.03, "tensor": [[-0.92, 0.08, -0.32], [0.02, -0.67, 0.08], [-0.38, 0.14, -1.49]]}, {"site": "F13", "mean": -1.05, "tensor": [[-1.1, -0.48, 0.12], [-0.64, -1.39, 0.16], [0.16, 0.25, -0.67]]}, {"site": "F14", "mean": -1.37, "tensor": [[-1.91, 0.35, 0.79], [0.24, -0.7, -0.53], [0.5, -0.52, -1.49]]}], "infrared_active_frequencies_cm-1": [45, 54, 60, 72, 73, 82, 87, 96, 101, 107, 111, 114, 117, 121, 128, 196, 215, 254, 301, 306, 309, 312, 316, 319, 321, 326, 383, 454, 456, 462, 466, 472, 474, 516, 528, 538, 539, 543, 545, 550, 552, 556, 562, 718, 724, 772, 787, 804, 818, 822, 844], "permittivity_that_each_adds": [0.91, 1.81, 2.12, 0.25, 3.77, 0.11, 0.31, 0.33, 0.14, 0.01, 0.01, 0.08, 0.17, 0.01, 0.12, 0.02, 0.06, 0.25, 0.09, 0.01, 0.03, 0.02, 0.04, 0.01, 0.06, 0.1, 0.18, 0.0, 0.0, 0.0, 0.0, 0.0, 0.0, 0.01, 0.05, 0.03, 0.03, 0.01, 0.05, 0.0, 0.0, 0.0, 0.01, 0.04, 0.01, 0.18, 0.01, 0.16, 0.03, 0.16, 0.0], "other_optical_frequencies_cm-1": [], "highest_polar_longitudinal_frequency_cm-1": 923}, "ground_state": {"method": "r²SCAN+rVV10", "program": "dft", "energy_above_hull_meV_per_atom": 0, "magnetic_order": "none"}, "notes_on_the_results": {"notes": ["Of the 11.8 that the ions add to the mean permittivity, 3.77 comes from the vibration at 73 cm⁻¹ (kinetic energy 50% Sn and 45% F), 2.12 from that at 60 cm⁻¹ (50% F and 42% Sn) and 1.81 from that at 54 cm⁻¹ (47% F and 45% Sn). The lowest vibration that adds 0.1 or more is at 45 cm⁻¹ (90% Sn), and adds 0.91. The polar vibrations' mean frequency, weighted by what each adds and taken over inverse squares, is 68 cm⁻¹.", "The lowest optical vibration's kinetic energy is 90% Sn, and the highest one's 61% P and 39% F."]}, "run_times": {"this_property": ["r²SCAN+rVV10 finite-difference Γ-point phonons with their ground state (18 atoms, 45 k-points): 4.7 min on 16 vCPUs (AMD EPYC).", "r²SCAN DFPT permittivity and Born charges with their ground state (18 atoms, 45 k-points, further k-points of its own for the field's response): 22 s on 16 vCPUs (AMD EPYC).", "Together these used 81 vCPU-minutes."]}}